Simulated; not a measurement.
{"material": "Imma BaPbO₃(121) on R-3 Ba₂BiSbO₆(11-20)", "family": "junctions of semiconductors and insulators", "design": {"substrate": "Ba2BiSbO6", "film": "BaPbO3", "fit": 1}, "method": "One abrupt interface between two stoichiometric slabs in vacuum, at 0 K, with the film strained to the substrate. Indices are on the axes of each space group's standard setting. Each crystal was relaxed beforehand in r²SCAN+rVV10 in VASP. The learned potential PET-MAD ranked its faces and endings, and with D3 chose the arrangement, and but for magnetic metals and some other magnets set the film's thinning and inner displacements and each slab's far face, which DFT holds as they are. r²SCAN+rVV10 in our DFT code (PAW, 480 eV, dipole correction) relaxed up to 6 Å on each side of the interface, and the same atoms of each slab alone, for up to three pairs of endings. The values are those of the pair with the highest work of separation less the cost of its two cuts, which is the potential's less what the bare slabs gain in DFT. Band edges are those of the unstrained bulk crystals in HSE06, plus any spin–orbit shift from r²SCAN in VASP, lined up by the atoms' potentials in each slab's middle, and followed to the interface along any field there.", "check_against_measurements": {"summary": "The valence offsets were compared with published measurements on 103 pairs, whatever face was measured, and the conduction offsets on 40, many of them derived from measured gaps. They were 0.91 and 0.93 eV off (root mean square). Half of the valence offsets were within 0.38 eV, but 19 missed by over 1 eV, and the worst by 3.9 eV. Sorted afterwards, those with a face that is said to be made neutral by a partly filled plane, or with a warning of a field, did no better than predicting no change, and those with a gap of over 6 eV were about 1.2 eV off. The work and the dipole are unchecked. About a fifth of the library was added after this comparison: most of its magnets, ordered alloys and semimetals, every crystal of over 24 atoms, and those with Pr, Nd or a noble gas.", "properties": {"valence offset": {"bar": "missed, with a mean error in a change of 0.92 eV, against a bar of 0.35 and 1.76 for predicting no change", "least_change_taken_as_resolved": "0.95 eV"}, "conduction offset": {"bar": "missed, with a mean error in a change of 0.70 eV, against a bar of 0.35 and 1.42 for predicting no change", "least_change_taken_as_resolved": "0.95 eV"}}}, "warnings": ["Spin–orbit coupling may close or invert BaPbO₃'s gap, which these edges don't allow for, so they may be out by a few tenths of an eV.", "Nothing tests how far the two crystals would react in time, or whether this interface could be grown. Other faces, endings or oxygen contents can give very different values."], "caution": "Some of these results are doubtful; see the notes after them.", "substrate": {"formula": "Ba2BiSbO6", "space_group": "R-3", "lattice_lengths_A": [6.066, 6.066, 14.669], "face": "(11-20)", "cells_in_the_ending": 1, "outer_planes_before_relaxing": "O₂, Ba₂BiSbO at 1.4 Å, O at 1.8 Å, O₃ at 2.9 Å (the cut goes through a plane of O₄, and leaves it partly filled, with O₂)", "on_the_relaxed_bare_face": "each element's outermost atom lies at a depth of 0.0 Å for O, 0.9 Å for Bi, 1.0 Å for Ba and 1.3 Å for Sb", "hse06_gap_eV": 2.7, "r2scan_rvv10_gap_without_spin_orbit_coupling_eV": 2.34, "spin_orbit_coupling_included": true, "bare_ionisation_energy_eV": 5.67, "bare_electron_affinity_eV": 2.97}, "film": {"formula": "BaPbO3", "space_group": "Imma", "lattice_lengths_A": [6.028, 8.507, 6.11], "face": "(121)", "cells_in_the_ending": 1, "outer_planes_before_relaxing": "O₂, Ba₂Pb₂O at 1.3 Å, O at 1.5 Å, O₂ at 2.6 Å", "on_the_relaxed_bare_face": "each element's outermost atom lies at a depth of 0.0 Å for O, 1.0 Å for Ba and 1.2 Å for Pb", "note": "The lattice lengths are the unstrained crystal's, and the bare levels the strained film's.", "hse06_gap_eV": 0.52, "r2scan_rvv10_gap_without_spin_orbit_coupling_eV": 0.3, "spin_orbit_coupling_included": true, "bare_ionisation_energy_eV": 7.0, "bare_electron_affinity_eV": 6.48}, "fit": "1 cell of BaPbO₃(121) on 1 of Ba₂BiSbO₆(11-20), with [1-11] along [1-10-1], in 51.4 Å² and 140 atoms; the film is strained by −0.4% and −0.6% in the plane and +0.5% along its normal", "values": {"valence_offset_eV": -0.59, "conduction_offset_eV": -2.77, "work_of_separation_J_per_m2": 2.11, "shortest_distance_across_A": 2.02, "interface_dipole_eV": 0.74, "alignment": "a broken gap (type III), with the lower conduction edge in BaPbO₃ and the higher valence edge in Ba₂BiSbO₆"}, "standard_errors": {"work_of_separation_J_per_m2": 0.01, "valence_offset_eV": 0.2, "conduction_offset_eV": 0.2, "interface_dipole_eV": 0.2}, "definitions": {"valence_offset_eV": "The film's valence edge less the substrate's.", "conduction_offset_eV": "The film's conduction edge less the substrate's.", "work_of_separation_J_per_m2": "The energy to part the interface into two relaxed slabs, with the film still strained.", "shortest_distance_across_A": "The shortest distance between an atom of the substrate and one of the film.", "interface_dipole_eV": "How far joining raises the film's levels against the substrate's, from where a common vacuum level puts them.", "standard_errors": "Rough allowances for tied endings, a field in a slab, charge in r²SCAN's bands or a semimetal's gap on the k-mesh. They aren't statistical, and leave out the method's own error."}, "search": ["the learned potential PET-MAD, with D3's dispersion, relaxed 32 placings of 2 pairs of endings, and has a work of separation of 2.16 J/m² for this one", "Ba₂BiSbO₆ ends, before relaxing and in one cell of its face, in O₂, Ba₂BiSbO at 1.4 Å, O at 1.8 Å, O₃ at 2.9 Å (the cut goes through a plane of O₄, and leaves it partly filled, with O₂)", "BaPbO₃ ends, before relaxing and in one cell of its face, in O₂, Ba₂Pb₂O at 1.3 Å, O at 1.5 Å, O₂ at 2.6 Å"], "other_endings": ["in the same DFT with Ba₂BiSbO₆ ending in O₂, Ba₂BiSbO at 1.7 Å, O at 2.1 Å (the cut goes through a plane of O₃, and leaves it partly filled, with O₂), which ranks 0.06 J/m² behind: valence offset −0.58 eV, conduction offset −2.76 eV, dipole +0.66 eV and work of separation 2.13 J/m², with a bare ionisation energy of 5.76 eV for Ba₂BiSbO₆ and O–Sb nearest across (its joined cell's furthest atom, of O, moved 0.45 Å; less sure, for charge in r²SCAN's own bands)", "another pair of endings ties with the first, in this ranking or in the potential's alone, so its values could have come first"], "bonding": "shortest distance across 2.02 Å (O–Sb, the film's atom first); contacts within 1.17 times their covalent radii and 0.7 Å of both atoms' shortest: O–Sb 1.9 per nm² at 2.02 Å, Pb–O 3.9 per nm² at 2.15–2.26 Å, O–Bi 1.9 per nm² at 2.18 Å, O–Ba 3.9 per nm² at 2.73–3.13 Å, Ba–O 3.9 per nm² at 2.83–3.25 Å", "structure": {"cell_A": [[6.014, 0.0, 0.0], [-0.103, 8.542, 0.0], [0.0, 0.0, 56.0]], "symbols": "O O O Ba Ba Bi Sb O O O O O O Ba Ba Bi Sb O O O O O O Ba Ba Bi Sb O O O O O O Ba Ba Bi Sb O O O O O O Ba Ba Bi Sb O O O O O O Ba Ba Bi Sb O O O O O O Ba Pb Pb Ba O O O O O O Ba Pb Pb Ba O O O O O O Ba Pb Pb Ba O O O O O O Ba Pb Pb Ba O O O O O O Ba Pb Pb Ba O O O O O O Ba Pb Pb Ba O O O O O O Ba Pb Pb Ba O O O O O O Ba Pb Pb Ba O O O", "substrate_atoms": 60, "positions_from_the_learned_potential_A": [[0.68, 4.3, 7.17], [4.24, 8.51, 7.21], [2.74, 2.01, 8.35], [5.66, 2.16, 8.14], [5.61, 6.39, 8.22], [2.51, 4.29, 8.04], [2.9, 0.02, 8.44], [2.64, 6.57, 8.5], [1.03, 0.05, 9.02], [4.7, 4.13, 9.75], [3.91, 0.08, 10.1], [1.59, 4.22, 10.02], [5.94, 6.3, 11.03], [2.89, 6.33, 11.28], [2.98, 2.3, 11.26], [5.97, 0.0, 11.27], [5.95, 4.3, 11.23], [0.01, 2.33, 11.49], [4.42, 4.46, 12.5], [1.65, 8.32, 12.75], [1.21, 4.49, 12.79], [4.45, 8.35, 13.04], [3.0, 1.98, 14.0], [5.98, 2.13, 14.29], [-0.07, 6.41, 14.29], [2.96, 4.27, 14.29], [3.01, 0.0, 14.29], [2.91, 6.56, 14.57], [1.46, 0.19, 15.54], [4.71, 4.05, 15.78], [4.26, 0.22, 15.82], [1.5, 4.08, 16.07], [-0.06, 6.25, 17.03], [2.92, 6.4, 17.32], [2.99, 2.14, 17.32], [6.01, 0.0, 17.32], [5.96, 4.27, 17.32], [5.97, 2.29, 17.61], [4.42, 4.46, 18.57], [1.65, 8.32, 18.81], [1.21, 4.49, 18.86], [4.45, 8.35, 19.1], [2.98, 1.99, 20.02], [5.97, 2.12, 20.38], [-0.06, 6.42, 20.39], [2.96, 4.28, 20.38], [3.0, 0.01, 20.36], [2.93, 6.57, 20.63], [1.43, 0.17, 21.56], [4.71, 4.03, 21.87], [4.25, 0.26, 21.87], [1.49, 4.14, 22.14], [5.88, 6.24, 23.12], [2.94, 6.39, 23.43], [2.98, 2.15, 23.42], [0.01, 0.01, 23.43], [5.96, 4.28, 23.43], [0.03, 2.31, 23.68], [4.38, 4.4, 24.66], [1.64, 8.33, 24.73], [1.66, 0.11, 48.8], [3.94, 4.46, 48.83], [0.01, 2.35, 47.77], [2.76, 2.36, 47.81], [5.99, 0.2, 47.65], [5.6, 4.45, 47.65], [2.77, 6.61, 47.74], [5.55, 6.62, 47.47], [1.45, 4.51, 46.58], [4.13, 0.41, 46.56], [4.5, 4.2, 45.84], [1.06, 0.17, 45.8], [2.95, 6.58, 44.96], [5.74, 6.58, 44.66], [2.75, 4.45, 44.67], [2.85, 0.16, 44.68], [5.82, 2.28, 44.63], [2.6, 2.3, 44.51], [4.56, 0.15, 43.36], [1.08, 4.71, 43.35], [1.43, 8.4, 42.95], [4.08, 4.42, 42.93], [0.04, 2.27, 41.86], [2.82, 2.29, 41.64], [5.86, 0.14, 41.63], [5.81, 4.41, 41.63], [2.79, 6.52, 41.61], [5.57, 6.54, 41.39], [1.52, 4.39, 40.33], [4.17, 0.41, 40.31], [4.52, 4.1, 39.91], [1.15, 0.12, 39.89], [3.02, 6.52, 38.83], [5.8, 6.53, 38.61], [2.83, 4.38, 38.59], [2.88, 0.11, 38.59], [5.87, 2.22, 38.58], [2.64, 2.24, 38.36], [4.61, 0.09, 37.29], [1.14, 4.65, 37.27], [1.49, 8.34, 36.88], [4.13, 4.37, 36.86], [0.09, 2.22, 35.79], [2.87, 2.23, 35.57], [5.92, 0.08, 35.56], [5.86, 4.35, 35.56], [2.84, 6.47, 35.54], [5.62, 6.48, 35.32], [1.58, 4.33, 34.26], [4.22, 0.35, 34.24], [4.57, 4.05, 33.84], [1.21, 0.07, 33.82], [3.07, 6.46, 32.76], [5.85, 6.47, 32.54], [2.88, 4.32, 32.52], [2.93, 0.05, 32.52], [5.93, 2.17, 32.5], [2.69, 2.18, 32.29], [4.66, 0.03, 31.22], [1.19, 4.6, 31.2], [1.54, 8.29, 30.8], [4.19, 4.31, 30.79], [0.13, 2.16, 29.69], [2.92, 2.18, 29.54], [5.97, 0.02, 29.5], [5.91, 4.29, 29.5], [2.89, 6.4, 29.49], [5.69, 6.43, 29.2], [1.57, 4.23, 28.11], [4.27, 0.31, 28.16], [4.62, 4.01, 27.76], [1.25, 0.06, 27.72], [3.05, 6.37, 26.64], [5.91, 6.39, 26.49], [2.94, 4.28, 26.43], [2.99, 0.02, 26.47], [5.98, 2.14, 26.48], [2.8, 2.19, 26.1], [4.57, 8.47, 25.15], [1.24, 4.57, 24.94]], "relaxed_positions_A": [[0.68, 4.3, 7.17], [4.24, 8.51, 7.21], [2.74, 2.01, 8.35], [5.66, 2.16, 8.14], [5.61, 6.39, 8.22], [2.51, 4.29, 8.04], [2.9, 0.02, 8.44], [2.64, 6.57, 8.5], [1.03, 0.05, 9.02], [4.7, 4.13, 9.75], [3.91, 0.08, 10.1], [1.59, 4.22, 10.02], [5.94, 6.3, 11.03], [2.89, 6.33, 11.28], [2.98, 2.3, 11.26], [5.97, 0.0, 11.27], [5.95, 4.3, 11.23], [0.01, 2.33, 11.49], [4.42, 4.46, 12.5], [1.65, 8.32, 12.75], [1.21, 4.49, 12.79], [4.45, 8.35, 13.04], [3.0, 1.98, 14.0], [5.98, 2.13, 14.29], [-0.07, 6.41, 14.29], [2.96, 4.27, 14.29], [3.01, 0.0, 14.29], [2.91, 6.56, 14.57], [1.46, 0.19, 15.54], [4.71, 4.05, 15.78], [4.26, 0.22, 15.82], [1.5, 4.08, 16.07], [-0.06, 6.25, 17.03], [2.92, 6.4, 17.32], [2.99, 2.14, 17.32], [6.01, 0.0, 17.32], [5.96, 4.27, 17.32], [5.97, 2.29, 17.61], [4.42, 4.46, 18.57], [1.65, 8.32, 18.81], [1.21, 4.49, 18.86], [4.45, 8.35, 19.1], [2.99, 1.98, 20.08], [5.97, 2.13, 20.36], [-0.07, 6.41, 20.38], [2.95, 4.28, 20.36], [3.0, -0.0, 20.35], [2.93, 6.56, 20.63], [1.43, 0.15, 21.57], [4.69, 4.07, 21.87], [4.25, 0.22, 21.89], [1.48, 4.17, 22.13], [5.87, 6.25, 23.19], [2.93, 6.39, 23.42], [2.98, 2.15, 23.4], [0.0, 0.01, 23.39], [5.96, 4.27, 23.4], [0.02, 2.29, 23.62], [4.4, 4.36, 24.67], [1.59, 8.36, 24.74], [1.66, 0.1, 48.76], [3.94, 4.46, 48.78], [0.01, 2.35, 47.72], [2.76, 2.36, 47.76], [6.0, 0.2, 47.6], [5.61, 4.45, 47.6], [2.78, 6.61, 47.69], [5.55, 6.62, 47.43], [1.46, 4.51, 46.53], [4.14, 0.41, 46.52], [4.5, 4.2, 45.79], [1.06, 0.17, 45.75], [2.96, 6.58, 44.91], [5.74, 6.58, 44.61], [2.76, 4.45, 44.63], [2.85, 0.16, 44.63], [5.82, 2.28, 44.58], [2.6, 2.3, 44.46], [4.56, 0.15, 43.32], [1.09, 4.71, 43.3], [1.44, 8.4, 42.9], [4.08, 4.42, 42.88], [0.04, 2.27, 41.82], [2.82, 2.29, 41.6], [5.87, 0.14, 41.58], [5.81, 4.41, 41.58], [2.79, 6.52, 41.57], [5.57, 6.54, 41.35], [1.53, 4.39, 40.28], [4.17, 0.41, 40.26], [4.52, 4.1, 39.87], [1.16, 0.12, 39.85], [3.02, 6.51, 38.78], [5.8, 6.53, 38.56], [2.83, 4.38, 38.55], [2.88, 0.11, 38.55], [5.88, 2.22, 38.53], [2.64, 2.24, 38.31], [4.61, 0.09, 37.25], [1.14, 4.65, 37.23], [1.49, 8.34, 36.83], [4.14, 4.37, 36.81], [0.1, 2.22, 35.75], [2.87, 2.23, 35.53], [5.92, 0.08, 35.51], [5.87, 4.35, 35.51], [2.85, 6.47, 35.49], [5.62, 6.48, 35.28], [1.58, 4.33, 34.21], [4.23, 0.35, 34.19], [4.58, 4.04, 33.79], [1.21, 0.07, 33.78], [3.08, 6.46, 32.71], [5.86, 6.47, 32.49], [2.89, 4.32, 32.47], [2.94, 0.05, 32.47], [5.93, 2.17, 32.46], [2.7, 2.18, 32.24], [4.67, 0.03, 31.17], [1.2, 4.59, 31.15], [1.55, 8.29, 30.76], [4.19, 4.31, 30.74], [0.14, 2.16, 29.65], [2.92, 2.18, 29.48], [5.97, 0.02, 29.46], [5.92, 4.29, 29.45], [2.89, 6.39, 29.43], [5.69, 6.43, 29.18], [1.57, 4.26, 28.07], [4.3, 0.28, 28.11], [4.61, 4.03, 27.74], [1.26, 0.05, 27.71], [3.05, 6.37, 26.54], [5.91, 6.39, 26.44], [2.94, 4.27, 26.4], [2.99, 0.01, 26.44], [5.98, 2.14, 26.44], [2.81, 2.19, 26.12], [4.54, 8.49, 25.08], [1.24, 4.5, 24.93]], "largest_force_eV_per_A": 0.016}, "notes_on_the_results": {"known_limit": "Our DFT code often warns that a k-mesh, which is shifted off Γ, lacks the crystal's symmetry. For 107 bulk crystals with that warning, the HSE06 gaps were within 0.1 eV of VASP's. Its effect on the slabs is untested. Ba₂BiSbO₆'s gap here, which adds spin–orbit shifts from r²SCAN in VASP to HSE06's edges at a set of k-points, is probably wider than HSE06's own. ", "warnings": ["Ba₂BiSbO₆'s bare levels, and so the dipole, are those of its partly filled plane, and may be far from a real surface's. So may the line-up, where the crystals hardly bond.", "In r²SCAN's narrower gaps the two crystals' bands overlap, so charge that passes between them may make the offsets too small."]}, "run_times": ["structure search with the learned potential PET-MAD and D3 (140 atoms): 280 s on 16 vCPUs (Intel Xeon).", "r²SCAN+rVV10 potentials and edges of a bulk crystal in our DFT code, 2 runs (10 atoms): 5 to 17 s each on 16 vCPUs (AMD EPYC).", "HSE06 band edges of a bulk crystal in our DFT code, 2 runs (10 atoms): 11 to 14 s each on 16 vCPUs (Intel Xeon).", "r²SCAN+rVV10 relaxation of a slab in our DFT code, 5 runs (60 to 140 atoms): 46 to 612 s each on 16 vCPUs (AMD EPYC, Intel Xeon).", "r²SCAN+rVV10 single point of a slab in our DFT code, 5 runs (60 to 140 atoms): 56 to 465 s each on 16 vCPUs (Intel Xeon)."]}